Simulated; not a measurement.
{"formula": "K6AlP3", "space_group": "P2_1/m", "property": "effective masses", "method": {"name": "r²SCAN+rVV10 without spin–orbit coupling or phonons, as the bare bands' conductivity masses, averaged over each edge's carriers at 300 K", "program": "The DFT code and BoltzTraP2 26.3.1", "known_error": "In our tests against HSE06 with spin–orbit coupling, r²SCAN's mean masses were 8% off for the electrons of 12 semiconductors and 13% off for the holes of nine, which were mostly too light."}, "notes": ["A carrier's mass is the harmonic mean over directions.", "The distance to the next band is the least at one k-point, among the states within 0.1 eV of the edge.", "Coordinates of k are in the reciprocal axes of the conventional cell."], "caution": "The crystal's structure or ground state is in some doubt; see the notes after the results.", "values": {"electron_mass_mₑ": 0.3, "electron_masses_by_direction_mₑ": {"at 8° from the normal to the bc plane": 0.25, "at 8° from c": 0.3, "along b": 0.37}, "electron_density_of_states_mass_mₑ": 0.29, "effective_density_of_conduction_states_at_300_K_per_cm3": 3.9e+18, "conduction_bottom_at": "Γ", "distance_to_the_next_conduction_band_eV": 0.74, "hole_mass_mₑ": 2.0, "hole_masses_by_direction_mₑ": {"at 7° from the normal to the ab plane": 1.2, "along b": 2.9, "at 7° from a": 3.5}, "hole_density_of_states_mass_mₑ": 2.2, "effective_density_of_valence_states_at_300_K_per_cm3": 8e+19, "valence_top_at": "zone-boundary point k = (0.5, 0, 0)", "distance_to_the_next_valence_band_eV": 0.2}, "structure": {"cell": {"a": 9.462, "b": 5.591, "c": 10.968, "beta": 100.67}, "sites": [["K", "2e", 0.0351, 0.25, 0.0716], ["K", "2e", 0.0555, 0.25, 0.4621], ["K", "2e", 0.3655, 0.25, 0.9811], ["K", "2e", 0.3888, 0.25, 0.3293], ["K", "2e", 0.4059, 0.25, 0.6326], ["K", "2e", 0.7586, 0.25, 0.221], ["Al", "2e", 0.8233, 0.25, 0.7209], ["P", "2e", 0.0707, 0.25, 0.7736], ["P", "2e", 0.6779, 0.25, 0.8744], ["P", "2e", 0.7126, 0.25, 0.5138]], "relaxed_in": "r²SCAN+rVV10", "starting_structure": "a guess, made by putting other elements into another crystal's structure, and relaxing or resizing it with learned potentials"}, "ground_state": {"method": "r²SCAN+rVV10", "program": "dft", "energy_above_hull_meV_per_atom": 0, "magnetic_order": "none"}, "notes_on_the_results": {"notes": ["The remaining notes are on the crystal's structure and ground state.", "At its size, the gap in r²SCAN+rVV10 is typically 20 to 40% too narrow, by our tests, and can be under half the real one."]}, "run_times": {"this_property": ["r²SCAN+rVV10 single point with band energies, 6 runs (20 atoms, 18 k-points): from 12 s (bands at 33 k-points) to 41 s (bands at 320 k-points) on 16 vCPUs, summing to 3.0 min.", "BoltzTraP2, band interpolation and Boltzmann transport (20 atoms, 5 bands, 532 irreducible k-points): 14 s on 4 vCPUs (AMD EPYC).", "Together these used 49 vCPU-minutes."]}}